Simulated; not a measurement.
{"formula": "La2In3Sn3", "space_group": "Pmmm", "property": "Bader charges", "method": {"name": "r²SCAN, with Bader's analysis of the density", "program": "our DFT code", "known_error": "In our tests on over 100 crystals, our DFT code's and VASP's mean charges of an element differed by 0.01 e in the median, and by about 0.3 e at most, in perchlorates, where our DFT code's match a calculation with all the electrons."}, "notes": ["Sites are numbered by element in the order of the structure's list, and are given only where an element's atoms differ by 0.05 e or more.", "A Bader charge is not an oxidation state: in a salt it's usually smaller, and in an alloy it also counts how the atoms share the space.", "Our own script averages the atoms' charges, and gives any maximum of the density on a bond between two like atoms of a non-metal or metalloid to those atoms.", "Electrons between the atoms, as in an electride, count as an atom's unless the density has a maximum there.", "The values leave out spin–orbit coupling."], "structure": {"cell": {"a": 4.684, "b": 4.805, "c": 9.726}, "sites": [["La", "2q", 0, 0, 0.255], ["In", "1b", 0.5, 0, 0], ["In", "1e", 0, 0.5, 0], ["In", "1g", 0, 0.5, 0.5], ["Sn", "1d", 0.5, 0, 0.5], ["Sn", "2t", 0.5, 0.5, 0.2459]], "relaxed_in": "r²SCAN", "starting_structure": "a guess, made by putting other elements into a structure that a learned potential had relaxed, and scaling its cell"}, "values": {"mean_charges_e": {"La": 1.29, "In": -0.27, "Sn": -0.59}, "charges_of_unlike_sites_e": {"In1": -0.3, "In2": -0.29, "In3": -0.23}, "mean_basin_volumes_Å3": {"La": 23.4, "In": 27.2, "Sn": 30.2}}, "ground_state": {"method": "r²SCAN", "program": "our DFT code", "energy_above_hull_meV_per_atom": 0, "magnetic_order": "none"}, "run_times": {"this_property": ["Our DFT code, r²SCAN single point with Bader charges (8 atoms, 432 k-points): 34 s on 4 vCPUs (AMD EPYC)."]}}